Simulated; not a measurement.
{"formula": "Hf2GaGe3", "space_group": "Amm2", "property": "plasma frequency and Fermi velocity", "method": {"name": "r²SCAN", "program": "The DFT code and BoltzTraP2 26.3.1", "known_error": "In our tests on 28 metals, its plasma frequencies missed the measured ones by 13% in the median and were mostly too high, most of all in the magnets Fe and FeSn, at 1.7 and 2.6 times the measured."}, "notes": ["BoltzTraP2 interpolated the bands from 335 irreducible k-points. The sums over the Fermi surface are at 300 K, without spin–orbit coupling. The plasma frequency is Drude's, unscreened. All electrons are taken to have one mean free path λ, which isn't calculated. Correlations that make electrons heavier are left out."], "values": {"plasma_frequency_eV": 4.21, "rms_fermi_velocity_1e5_m_per_s": 7.21, "resistivity_times_mean_free_path_1e-16_ohm_m2": 21.2, "lowest_plasma_frequency_eV": 3.21, "highest_plasma_frequency_eV": 5.4, "resistivity_times_mean_free_path_along_best_axis_1e-16_ohm_m2": 13.9, "resistivity_times_mean_free_path_along_worst_axis_1e-16_ohm_m2": 31.0}, "structure": {"cell": {"a": 3.756, "b": 3.786, "c": 14.878}, "sites": [["Hf", "2a", 0, 0, 0], ["Hf", "2b", 0.5, 0, 0.2046], ["Ga", "2a", 0, 0, 0.3519], ["Ge", "2a", 0, 0, 0.6639], ["Ge", "2b", 0.5, 0, 0.5394], ["Ge", "2b", 0.5, 0, 0.8526]], "relaxed_in": "r²SCAN", "starting_structure": "a guess, made by putting other elements into another crystal's structure, and relaxing or resizing it with learned potentials"}, "ground_state": {"method": "r²SCAN", "program": "dft", "energy_above_hull_meV_per_atom": 0, "magnetic_order": "none"}, "notes_on_the_results": {"notes": ["The plasma frequency is 5.40 eV along b, 3.70 along a and 3.21 along c, with a root mean square of 4.21. On their own k-mesh, these sums have 0.23 states per eV and atom at the Fermi level.", "The resistivity times λ is 13.9 × 10⁻¹⁶ Ω m² along b, 27.1 along a and 31.0 along c, with a harmonic mean of 21.2."]}, "run_times": {"this_property": ["r²SCAN single point with band energies (6 atoms, 448 k-points, bands at 132 k-points): 28 s on 4 vCPUs (AMD EPYC).", "r²SCAN single point with band energies, 2 runs (6 atoms, 448 k-points): 15 s (bands at 320 k-points) and 20 s (bands at 335 k-points) on 16 vCPUs (AMD EPYC).", "BoltzTraP2, band interpolation and Boltzmann transport, 2 runs (6 atoms, 3 bands): 5 s (132 irreducible k-points) and 5 s (335 irreducible k-points) on 4 vCPUs (AMD EPYC).", "Together these used 12 vCPU-minutes."]}}